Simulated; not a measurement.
{"formula": "Ba4Re6O19", "space_group": "I23", "property": "magnetic ground state among collinear orders", "method": {"name": "r²SCAN", "program": "dft", "known_error": "On oxides and halides that come out as metals without a U in our tests, it told rightly whether a magnet has a net moment or is an antiferromagnet in 25 of 44, and gave moments to 32 of 38 that have no magnetic order. Its competing phases and elements may have used any of our builds. Put on one zero, their energies agreed within 0.13 meV per atom in nine of ten, but about one magnetic run in fifty ended in another state."}, "notes": ["The values leave out spin–orbit coupling."], "structure": {"cell": {"a": 9.391}, "sites": [["Ba", "8c", 0.1543, 0.1543, 0.1543], ["Re", "12e", 0.362, 0.5, 0], ["O", "2a", 0, 0, 0], ["O", "12d", 0.3396, 0, 0], ["O", "24f", 0.0064, 0.3645, 0.7041]], "relaxed_in": "r²SCAN", "starting_structure": "a guess, made by putting other elements into another crystal's structure, and relaxing or resizing it with learned potentials"}, "values": {"magnetic_order": "none", "kind_of_order_is_decided_in_this_method": true, "net_moment_μB_per_formula_unit": 0.0}, "ground_state": {"method": "r²SCAN", "program": "dft", "energy_above_hull_meV_per_atom": 9}, "notes_on_the_results": {"notes": ["No lower state came from starting with parallel or opposed spins."]}}